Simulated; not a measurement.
{"material": "Pm-3m SrZrO₃(100) on P4₁2₁2 TeO₂(101)", "family": "junctions of semiconductors and insulators", "design": {"substrate": "TeO2", "film": "SrZrO3 Pm-3m", "fit": 1}, "method": "One abrupt interface between two stoichiometric slabs in vacuum, at 0 K, with the film strained to the substrate. Indices are on the axes of each space group's standard setting. Each crystal was relaxed beforehand in r²SCAN+rVV10 in VASP. The learned potential PET-MAD ranked its faces and endings, and with D3 chose the arrangement, and but for magnetic metals and some other magnets set the film's thinning and inner displacements and each slab's far face, which DFT holds as they are. r²SCAN+rVV10 in our DFT code (PAW, 480 eV, dipole correction) relaxed up to 6 Å on each side of the interface, and the same atoms of each slab alone, for up to three pairs of endings. The values are those of the pair with the highest work of separation less the cost of its two cuts, which is the potential's less what the bare slabs gain in DFT. Band edges are those of the unstrained bulk crystals in HSE06, plus any spin–orbit shift from r²SCAN in VASP, lined up by the atoms' potentials in each slab's middle, and followed to the interface along any field there.", "check_against_measurements": {"summary": "The valence offsets were compared with published measurements on 103 pairs, whatever face was measured, and the conduction offsets on 40, many of them derived from measured gaps. They were 0.91 and 0.93 eV off (root mean square). Half of the valence offsets were within 0.38 eV, but 19 missed by over 1 eV, and the worst by 3.9 eV. Sorted afterwards, those with a face that is said to be made neutral by a partly filled plane, or with a warning of a field, did no better than predicting no change, and those with a gap of over 6 eV were about 1.2 eV off. The work and the dipole are unchecked. About a fifth of the library was added after this comparison: most of its magnets, ordered alloys and semimetals, every crystal of over 24 atoms, and those with Pr, Nd or a noble gas.", "properties": {"valence offset": {"bar": "missed, with a mean error in a change of 0.92 eV, against a bar of 0.35 and 1.76 for predicting no change", "least_change_taken_as_resolved": "0.95 eV"}, "conduction offset": {"bar": "missed, with a mean error in a change of 0.70 eV, against a bar of 0.35 and 1.42 for predicting no change", "least_change_taken_as_resolved": "0.95 eV"}}}, "warnings": ["Nothing tests how far the two crystals would react in time, or whether this interface could be grown. Other faces, endings or oxygen contents can give very different values."], "caution": "Some of these results are doubtful; see the notes after them.", "substrate": {"formula": "TeO2", "space_group": "P4_12_12", "lattice_lengths_A": [4.776, 4.776, 7.6], "face": "(101)", "cells_in_the_ending": 1, "outer_planes_before_relaxing": "TeO₂, TeO at 0.9 Å, O at 1.2 Å, TeO at 1.7 Å", "on_the_relaxed_bare_face": "each element's outermost atom lies at a depth of 0.0 Å for O and 0.1 Å for Te", "hse06_gap_eV": 4.13, "r2scan_rvv10_gap_without_spin_orbit_coupling_eV": 3.46, "spin_orbit_coupling_included": true, "bare_ionisation_energy_eV": 7.07, "bare_electron_affinity_eV": 2.95}, "film": {"formula": "SrZrO3", "space_group": "Pm-3m", "lattice_lengths_A": [4.14, 4.14, 4.14], "face": "(100)", "cells_in_the_ending": 1, "outer_planes_before_relaxing": "ZrO₂, SrO at 2.1 Å", "on_the_relaxed_bare_face": "each element's outermost atom lies at a depth of 0.0 Å for O, 0.6 Å for Zr and 2.4 Å for Sr", "note": "The lattice lengths are the unstrained crystal's, and the bare levels the strained film's.", "hse06_gap_eV": 4.85, "r2scan_rvv10_gap_without_spin_orbit_coupling_eV": 3.9, "spin_orbit_coupling_included": true, "bare_ionisation_energy_eV": 6.37, "bare_electron_affinity_eV": 1.53}, "fit": "5 cells of SrZrO₃(100) on 2 of TeO₂(101), with [02-1] along [10-1], in 85.7 Å² and 245 atoms; the film is strained by +3.2% and −3.0% in the plane and +0.2% along its normal", "values": {"valence_offset_eV": 0.05, "conduction_offset_eV": 0.78, "work_of_separation_J_per_m2": 1.28, "shortest_distance_across_A": 2.0, "interface_dipole_eV": -0.64, "alignment": "between types I and II, as the two valence edges are nearly level"}, "standard_errors": {}, "definitions": {"valence_offset_eV": "The film's valence edge less the substrate's.", "conduction_offset_eV": "The film's conduction edge less the substrate's.", "work_of_separation_J_per_m2": "The energy to part the interface into two relaxed slabs, with the film still strained.", "shortest_distance_across_A": "The shortest distance between an atom of the substrate and one of the film.", "interface_dipole_eV": "How far joining raises the film's levels against the substrate's, from where a common vacuum level puts them."}, "search": ["the learned potential PET-MAD, with D3's dispersion, relaxed 32 placings of 2 pairs of endings, and has a work of separation of 1.31 J/m² for this one", "TeO₂ ends, before relaxing and in one cell of its face, in TeO₂, TeO at 0.9 Å, O at 1.2 Å, TeO at 1.7 Å", "SrZrO₃ ends, before relaxing and in one cell of its face, in ZrO₂, SrO at 2.1 Å"], "other_endings": ["in the same DFT with SrZrO₃ ending in SrO, ZrO₂ at 2.1 Å, which ranks 0.11 J/m² behind: valence offset +0.12 eV, conduction offset +0.84 eV, dipole −1.74 eV and work of separation 1.18 J/m², with a bare ionisation energy of 5.21 eV for SrZrO₃ and O–Te nearest across (its joined cell's furthest atom, of Sr, moved 1.02 Å; less sure, for the start of a reaction or of mixing)"], "bonding": "shortest distance across 2.00 Å (O–Te, the film's atom first); contacts within 1.17 times their covalent radii and 0.7 Å of both atoms' shortest: O–Te 3.5 per nm² at 2.00–2.08 Å, Zr–O 5.8 per nm² at 2.14–2.26 Å", "structure": {"cell_A": [[0.0, 8.976, 0.0], [-9.552, 0.0, 0.0], [0.0, 0.0, 53.76]], "symbols": "Te O O O Te O O Te O O O Te Te O O O Te O O Te O O O Te Te O O O Te O O Te O O O Te Te O O O Te O O Te O O O Te Te O O O Te O O Te O O O Te Te O O O Te O O Te O O O Te Te O O O Te O O Te O O O Te Te O O O Te O O Te O O O Te Te O O O Te O O Te O O O Te Te O O O Te O O Te O O O Te Sr O Zr O O Sr O Zr O O Sr O Zr O O Sr O Zr O O Sr O Zr O O Sr O Zr O O Sr O Zr O O Sr O Zr O O Sr O Zr O O Sr O Zr O O Sr O Zr O O Sr O Zr O O Sr O Zr O O Sr O Zr O O Sr O Zr O O Sr O Zr O O Sr O Zr O O Sr O Zr O O Sr O Zr O O Sr O Zr O O Sr O Zr O O Sr O Zr O O Sr O Zr O O Sr O Zr O O Sr O Zr O O", "substrate_atoms": 120, "positions_from_the_learned_potential_A": [[-0.04, 7.47, 7.17], [-4.05, 5.41, 7.31], [-0.91, 0.23, 7.06], [-0.75, 2.97, 7.56], [-2.1, 1.7, 7.89], [-1.4, 6.71, 8.24], [-3.74, 8.15, 8.65], [-4.61, 4.39, 8.79], [-3.21, 3.12, 9.04], [-3.16, 5.57, 9.94], [-1.66, 1.05, 9.63], [-2.5, 7.32, 9.93], [-0.09, 1.4, 11.08], [-4.12, 7.74, 11.24], [-0.65, 3.18, 11.29], [-1.15, 5.8, 11.79], [-2.28, 4.29, 12.1], [-1.23, 0.51, 12.3], [-3.62, 1.86, 12.72], [-4.67, 7.05, 12.92], [-3.54, 5.57, 13.21], [-3.04, 8.14, 13.73], [-1.73, 3.69, 13.8], [-2.5, 0.96, 13.93], [-0.11, 3.95, 15.13], [-4.12, 1.22, 15.26], [-0.66, 5.74, 15.33], [-1.16, 8.32, 15.85], [-2.28, 6.83, 16.14], [-1.23, 3.05, 16.34], [-3.62, 4.4, 16.76], [-4.67, 0.62, 16.97], [-3.54, 8.11, 17.25], [-3.04, 1.71, 17.78], [-1.73, 6.23, 17.84], [-2.5, 3.5, 17.98], [-0.11, 6.49, 19.17], [-4.12, 3.76, 19.31], [-0.66, 8.29, 19.37], [-1.16, 1.88, 19.9], [-2.28, 0.4, 20.18], [-1.23, 5.59, 20.39], [-3.62, 6.94, 20.81], [-4.67, 3.15, 21.02], [-3.51, 1.66, 21.3], [-3.03, 4.23, 21.85], [-1.62, 8.78, 21.91], [-2.48, 6.03, 22.03], [-0.29, 0.05, 23.36], [-4.18, 6.32, 23.36], [-0.69, 1.84, 23.69], [-1.15, 4.57, 23.9], [-2.3, 3.14, 24.4], [-1.51, 8.13, 24.46], [-3.76, 0.82, 24.87], [-4.84, 5.69, 25.0], [-3.51, 4.46, 25.47], [-3.3, 7.18, 26.13], [-1.64, 2.85, 26.12], [-2.65, 8.98, 26.12], [-4.82, 7.47, 7.17], [-8.83, 5.41, 7.31], [-5.68, 0.23, 7.06], [-5.52, 2.97, 7.56], [-6.88, 1.7, 7.89], [-6.18, 6.71, 8.24], [-8.52, 8.15, 8.65], [-9.38, 4.39, 8.79], [-7.99, 3.12, 9.04], [-7.93, 5.57, 9.94], [-6.44, 1.05, 9.63], [-7.28, 7.32, 9.93], [-4.87, 1.4, 11.08], [-8.89, 7.74, 11.24], [-5.42, 3.18, 11.29], [-5.92, 5.8, 11.79], [-7.05, 4.29, 12.1], [-6.01, 0.51, 12.3], [-8.4, 1.86, 12.72], [-9.44, 7.05, 12.92], [-8.32, 5.57, 13.21], [-7.82, 8.14, 13.73], [-6.51, 3.69, 13.8], [-7.27, 0.96, 13.93], [-4.88, 3.95, 15.13], [-8.9, 1.22, 15.26], [-5.43, 5.74, 15.33], [-5.93, 8.32, 15.85], [-7.05, 6.83, 16.14], [-6.01, 3.05, 16.34], [-8.4, 4.4, 16.76], [-9.44, 0.62, 16.97], [-8.32, 8.11, 17.25], [-7.82, 1.71, 17.78], [-6.51, 6.23, 17.84], [-7.27, 3.5, 17.98], [-4.88, 6.49, 19.17], [-8.9, 3.76, 19.31], [-5.43, 8.29, 19.37], [-5.93, 1.88, 19.9], [-7.05, 0.4, 20.18], [-6.01, 5.59, 20.39], [-8.4, 6.94, 20.81], [-9.42, 3.16, 21.04], [-8.34, 1.63, 21.36], [-7.83, 4.23, 21.85], [-6.49, 8.73, 21.86], [-7.27, 6.04, 22.04], [-4.94, 0.08, 23.24], [-8.75, 6.33, 23.54], [-5.41, 1.93, 23.24], [-5.96, 4.36, 23.97], [-6.88, 2.74, 24.52], [-6.19, 8.36, 24.42], [-8.74, 8.75, 26.1], [-9.29, 5.53, 25.18], [-8.41, 3.86, 25.29], [-7.49, 6.1, 26.08], [-5.91, 2.53, 26.1], [-7.04, 8.09, 26.64], [-4.26, 4.51, 46.46], [-1.95, 3.48, 46.7], [-1.64, 3.58, 44.67], [-2.8, 5.29, 44.6], [-3.66, 2.67, 44.62], [-4.31, 4.47, 42.52], [-1.83, 3.53, 42.56], [-1.68, 3.57, 40.5], [-2.63, 5.36, 40.5], [-3.59, 2.67, 40.5], [-4.54, 4.47, 38.43], [-1.68, 3.57, 38.43], [-1.68, 3.57, 36.35], [-2.63, 5.36, 36.35], [-3.59, 2.67, 36.35], [-4.54, 4.47, 34.28], [-1.68, 3.57, 34.28], [-1.68, 3.56, 32.2], [-2.72, 5.33, 32.04], [-3.62, 2.72, 32.1], [-4.54, 4.42, 30.26], [-1.31, 3.62, 30.19], [-1.68, 3.57, 28.11], [-2.66, 5.35, 28.62], [-3.57, 2.75, 28.53], [-0.44, 6.31, 46.46], [-7.68, 5.27, 46.7], [-7.38, 5.38, 44.67], [-8.53, 7.09, 44.6], [-9.39, 4.47, 44.62], [-0.49, 6.27, 42.52], [-7.56, 5.33, 42.56], [-7.41, 5.36, 40.5], [-8.36, 7.16, 40.5], [-9.32, 4.47, 40.5], [-0.72, 6.26, 38.43], [-7.41, 5.36, 38.43], [-7.41, 5.36, 36.35], [-8.36, 7.16, 36.35], [-9.32, 4.47, 36.35], [-0.72, 6.26, 34.28], [-7.41, 5.36, 34.28], [-7.42, 5.37, 32.22], [-8.11, 7.28, 32.37], [-9.29, 4.43, 32.41], [-0.74, 6.16, 30.14], [-7.77, 5.51, 30.16], [-7.47, 5.22, 28.18], [-8.03, 7.32, 28.22], [-9.4, 4.65, 28.03], [-2.35, 0.92, 46.46], [-0.04, 8.86, 46.7], [-9.29, 8.97, 44.67], [-0.89, 1.7, 44.6], [-1.75, 8.06, 44.62], [-2.4, 0.88, 42.52], [-9.47, 8.92, 42.56], [-9.32, 8.96, 40.5], [-0.72, 1.77, 40.5], [-1.68, 8.06, 40.5], [-2.63, 0.88, 38.43], [-9.32, 8.96, 38.43], [-9.32, 8.96, 36.35], [-0.72, 1.77, 36.35], [-1.68, 8.06, 36.35], [-2.63, 0.88, 34.28], [-9.32, 8.96, 34.28], [-9.32, 8.93, 32.23], [-0.93, 1.65, 32.21], [-1.55, 7.83, 32.18], [-2.73, 0.94, 30.15], [-9.0, 8.96, 30.17], [-9.46, 0.01, 28.21], [-0.67, 1.79, 28.46], [-1.59, 7.96, 28.47], [-8.08, 2.72, 46.46], [-5.77, 1.68, 46.7], [-5.47, 1.79, 44.67], [-6.62, 3.5, 44.6], [-7.48, 0.88, 44.62], [-8.13, 2.68, 42.52], [-5.65, 1.74, 42.56], [-5.5, 1.77, 40.5], [-6.45, 3.57, 40.5], [-7.41, 0.88, 40.5], [-8.36, 2.67, 38.43], [-5.5, 1.77, 38.43], [-5.5, 1.77, 36.35], [-6.45, 3.57, 36.35], [-7.41, 0.88, 36.35], [-8.36, 2.67, 34.28], [-5.5, 1.77, 34.28], [-5.51, 1.74, 32.18], [-6.37, 3.62, 31.98], [-7.5, 1.08, 32.31], [-8.46, 2.66, 30.25], [-5.38, 1.35, 30.12], [-5.41, 1.91, 28.09], [-6.51, 3.52, 28.7], [-7.12, 0.68, 28.04], [-6.17, 8.1, 46.46], [-3.86, 7.07, 46.7], [-3.56, 7.17, 44.67], [-4.71, 8.88, 44.6], [-5.57, 6.26, 44.62], [-6.22, 8.06, 42.52], [-3.74, 7.12, 42.56], [-3.59, 7.16, 40.5], [-4.54, 8.96, 40.5], [-5.5, 6.26, 40.5], [-6.45, 8.06, 38.43], [-3.59, 7.16, 38.43], [-3.59, 7.16, 36.35], [-4.54, 8.96, 36.35], [-5.5, 6.26, 36.35], [-6.45, 8.06, 34.28], [-3.59, 7.16, 34.28], [-3.6, 7.18, 32.21], [-4.45, 0.03, 32.52], [-5.47, 6.24, 32.19], [-6.56, 8.02, 30.2], [-3.85, 7.6, 30.19], [-3.65, 7.02, 28.28], [-4.08, 0.17, 27.62], [-5.51, 6.24, 28.32]], "relaxed_positions_A": [[-0.04, 7.47, 7.17], [-4.05, 5.41, 7.31], [-0.91, 0.23, 7.06], [-0.75, 2.97, 7.56], [-2.1, 1.7, 7.89], [-1.4, 6.71, 8.24], [-3.74, 8.15, 8.65], [-4.61, 4.39, 8.79], [-3.21, 3.12, 9.04], [-3.16, 5.57, 9.94], [-1.66, 1.05, 9.63], [-2.5, 7.32, 9.93], [-0.09, 1.4, 11.08], [-4.12, 7.74, 11.24], [-0.65, 3.18, 11.29], [-1.15, 5.8, 11.79], [-2.28, 4.29, 12.1], [-1.23, 0.51, 12.3], [-3.62, 1.86, 12.72], [-4.67, 7.05, 12.92], [-3.54, 5.57, 13.21], [-3.04, 8.14, 13.73], [-1.73, 3.69, 13.8], [-2.5, 0.96, 13.93], [-0.11, 3.95, 15.13], [-4.12, 1.22, 15.26], [-0.66, 5.74, 15.33], [-1.16, 8.32, 15.85], [-2.28, 6.83, 16.14], [-1.23, 3.05, 16.34], [-3.62, 4.4, 16.76], [-4.67, 0.62, 16.97], [-3.54, 8.11, 17.25], [-3.04, 1.71, 17.78], [-1.73, 6.23, 17.84], [-2.5, 3.5, 17.98], [-0.11, 6.49, 19.17], [-4.12, 3.76, 19.31], [-0.66, 8.29, 19.37], [-1.16, 1.88, 19.9], [-2.28, 0.4, 20.18], [-1.23, 5.59, 20.39], [-3.62, 6.94, 20.81], [-4.67, 3.14, 21.02], [-3.52, 1.66, 21.28], [-3.04, 4.24, 21.84], [-1.63, 8.79, 21.9], [-2.49, 6.03, 22.02], [-0.29, 0.03, 23.34], [-4.18, 6.31, 23.34], [-0.69, 1.82, 23.69], [-1.14, 4.53, 23.91], [-2.29, 3.11, 24.39], [-1.48, 8.12, 24.45], [-3.75, 0.78, 24.85], [-4.83, 5.68, 24.98], [-3.51, 4.45, 25.43], [-3.28, 7.16, 26.13], [-1.66, 2.81, 26.11], [-2.65, 8.95, 26.13], [-4.82, 7.47, 7.17], [-8.83, 5.41, 7.31], [-5.68, 0.23, 7.06], [-5.52, 2.97, 7.56], [-6.88, 1.7, 7.89], [-6.18, 6.71, 8.24], [-8.52, 8.15, 8.65], [-9.38, 4.39, 8.79], [-7.99, 3.12, 9.04], [-7.93, 5.57, 9.94], [-6.44, 1.05, 9.63], [-7.28, 7.32, 9.93], [-4.87, 1.4, 11.08], [-8.89, 7.74, 11.24], [-5.42, 3.18, 11.29], [-5.92, 5.8, 11.79], [-7.05, 4.29, 12.1], [-6.01, 0.51, 12.3], [-8.4, 1.86, 12.72], [-9.44, 7.05, 12.92], [-8.32, 5.57, 13.21], [-7.82, 8.14, 13.73], [-6.51, 3.69, 13.8], [-7.27, 0.96, 13.93], [-4.88, 3.95, 15.13], [-8.9, 1.22, 15.26], [-5.43, 5.74, 15.33], [-5.93, 8.32, 15.85], [-7.05, 6.83, 16.14], [-6.01, 3.05, 16.34], [-8.4, 4.4, 16.76], [-9.44, 0.62, 16.97], [-8.32, 8.11, 17.25], [-7.82, 1.71, 17.78], [-6.51, 6.23, 17.84], [-7.27, 3.5, 17.98], [-4.88, 6.49, 19.17], [-8.9, 3.76, 19.31], [-5.43, 8.29, 19.37], [-5.93, 1.88, 19.9], [-7.05, 0.4, 20.18], [-6.01, 5.59, 20.39], [-8.4, 6.94, 20.81], [-9.41, 3.16, 21.03], [-8.34, 1.64, 21.34], [-7.84, 4.24, 21.84], [-6.5, 8.74, 21.86], [-7.27, 6.03, 22.04], [-4.94, 0.06, 23.23], [-8.75, 6.31, 23.52], [-5.41, 1.91, 23.25], [-5.97, 4.36, 23.97], [-6.89, 2.73, 24.5], [-6.16, 8.31, 24.41], [-8.73, 8.74, 26.11], [-9.28, 5.52, 25.17], [-8.41, 3.86, 25.3], [-7.5, 6.1, 26.08], [-5.94, 2.5, 26.08], [-7.04, 8.08, 26.66], [-4.27, 4.5, 46.45], [-1.96, 3.46, 46.69], [-1.66, 3.57, 44.66], [-2.81, 5.28, 44.59], [-3.67, 2.66, 44.61], [-4.32, 4.46, 42.51], [-1.84, 3.52, 42.56], [-1.69, 3.56, 40.5], [-2.64, 5.35, 40.5], [-3.6, 2.66, 40.5], [-4.55, 4.46, 38.42], [-1.69, 3.56, 38.42], [-1.69, 3.56, 36.35], [-2.64, 5.35, 36.35], [-3.6, 2.66, 36.35], [-4.55, 4.46, 34.27], [-1.69, 3.56, 34.27], [-1.69, 3.55, 32.2], [-2.69, 5.35, 32.03], [-3.63, 2.73, 32.1], [-4.55, 4.41, 30.26], [-1.33, 3.62, 30.18], [-1.69, 3.56, 28.11], [-2.66, 5.34, 28.62], [-3.58, 2.75, 28.53], [-0.45, 6.3, 46.45], [-7.69, 5.26, 46.69], [-7.39, 5.37, 44.66], [-8.54, 7.08, 44.59], [-9.4, 4.46, 44.61], [-0.5, 6.26, 42.51], [-7.57, 5.32, 42.56], [-7.42, 5.35, 40.5], [-8.37, 7.15, 40.5], [-9.33, 4.46, 40.5], [-0.73, 6.25, 38.42], [-7.42, 5.35, 38.42], [-7.42, 5.35, 36.35], [-8.37, 7.15, 36.35], [-9.33, 4.46, 36.35], [-0.73, 6.25, 34.27], [-7.42, 5.35, 34.27], [-7.43, 5.35, 32.22], [-8.15, 7.25, 32.34], [-9.3, 4.42, 32.4], [-0.74, 6.14, 30.15], [-7.77, 5.48, 30.15], [-7.48, 5.2, 28.16], [-8.04, 7.3, 28.22], [-9.41, 4.64, 28.01], [-2.36, 0.91, 46.45], [-0.05, 8.85, 46.69], [-9.3, 8.96, 44.66], [-0.9, 1.69, 44.59], [-1.76, 8.05, 44.61], [-2.41, 0.87, 42.51], [-9.48, 8.91, 42.56], [-9.33, 8.94, 40.5], [-0.73, 1.76, 40.5], [-1.69, 8.05, 40.5], [-2.64, 0.87, 38.42], [-9.33, 8.94, 38.42], [-9.33, 8.94, 36.35], [-0.73, 1.76, 36.35], [-1.69, 8.05, 36.35], [-2.64, 0.87, 34.27], [-9.33, 8.94, 34.27], [-9.33, 8.92, 32.22], [-0.91, 1.65, 32.2], [-1.57, 7.86, 32.16], [-2.75, 0.92, 30.17], [-9.02, 8.95, 30.16], [-9.48, 0.0, 28.19], [-0.68, 1.78, 28.47], [-1.6, 7.95, 28.47], [-8.09, 2.7, 46.45], [-5.78, 1.67, 46.69], [-5.48, 1.78, 44.66], [-6.63, 3.49, 44.59], [-7.49, 0.86, 44.61], [-8.14, 2.67, 42.51], [-5.66, 1.73, 42.56], [-5.51, 1.76, 40.5], [-6.46, 3.56, 40.5], [-7.42, 0.87, 40.5], [-8.37, 2.66, 38.42], [-5.51, 1.76, 38.42], [-5.51, 1.76, 36.35], [-6.46, 3.56, 36.35], [-7.42, 0.87, 36.35], [-8.37, 2.66, 34.27], [-5.51, 1.76, 34.27], [-5.51, 1.74, 32.19], [-6.37, 3.61, 31.99], [-7.48, 1.04, 32.29], [-8.46, 2.64, 30.25], [-5.39, 1.36, 30.11], [-5.41, 1.91, 28.09], [-6.51, 3.51, 28.69], [-7.11, 0.65, 28.05], [-6.18, 8.09, 46.45], [-3.87, 7.05, 46.69], [-3.57, 7.16, 44.66], [-4.72, 8.87, 44.59], [-5.58, 6.25, 44.61], [-6.23, 8.05, 42.51], [-3.75, 7.11, 42.56], [-3.6, 7.15, 40.5], [-4.55, 8.94, 40.5], [-5.51, 6.25, 40.5], [-6.46, 8.05, 38.42], [-3.6, 7.15, 38.42], [-3.6, 7.15, 36.35], [-4.55, 8.94, 36.35], [-5.51, 6.25, 36.35], [-6.46, 8.05, 34.27], [-3.6, 7.15, 34.27], [-3.61, 7.18, 32.21], [-4.4, 0.06, 32.49], [-5.48, 6.25, 32.18], [-6.57, 8.01, 30.22], [-3.86, 7.59, 30.17], [-3.66, 6.99, 28.28], [-4.07, 0.16, 27.6], [-5.52, 6.22, 28.31]], "largest_force_eV_per_A": 0.034}, "notes_on_the_results": {"warnings": ["The joined cell has rearranged, moving an atom of O in TeO₂ by 1.5 Å, and another search could end elsewhere.", "The crystals have begun to react or mix, and the values include that. These atoms have lost at least half of their shortest bonds to their own crystal, and are bonded to the other: 1 O of TeO₂ (from Te to Zr)."]}, "run_times": ["structure search with the learned potential PET-MAD and D3 (245 atoms): 849 s on 16 vCPUs (AMD EPYC).", "r²SCAN+rVV10 potentials and edges of a bulk crystal in our DFT code, 2 runs (5 to 12 atoms): 4 to 5 s each on 16 vCPUs (AMD EPYC).", "HSE06 band edges of a bulk crystal in our DFT code, 2 runs (5 to 12 atoms): 7 to 10 s each on 16 vCPUs (AMD EPYC).", "r²SCAN+rVV10 relaxation of a slab in our DFT code, 5 runs (120 to 245 atoms): 79 to 887 s each on 16 vCPUs (AMD EPYC).", "r²SCAN+rVV10 single point of a slab in our DFT code, 5 runs (120 to 245 atoms): 86 to 454 s each on 16 vCPUs (AMD EPYC)."]}